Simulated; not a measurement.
{"property": "ideal tensile strength", "host": "CoFe", "host_structure": "B2", "load": "tension along [1 1 1]", "series": ["Ideal strengths of B2 CoFe", "The ideal strength of B2 crystals in tension along [1 1 1]"], "definition": "The crystal is stretched along [1 1 1], which is z, with its atoms and the other five stresses relaxed. The x axis is along [1 -1 0]. The ideal strength is the first peak of the true stress against the engineering strain, along a path that keeps the cell's periodicity and the symmetry that the load leaves. It is an upper bound for a crystal with no defects, and real ones usually fail far below it.", "method": "PBEsol, r²SCAN and RPBE each relaxed the crystal and followed its own path, in VASP 6.6.1 (a patched build), in a cell of 2 atoms with 6,750 k-points and Methfessel–Paxton smearing of 0.2 eV. All values are from plane waves to 600 eV and the PAW datasets Co_sv_GW and Fe_sv_GW. Stresses were corrected for the basis's Pulay stress. An optimiser of ours relaxed whatever the load's symmetry leaves free, until what was left should change the stress by about 1% or 0.02 GPa, though a point, even the peak, can be some 6% high where the crystal is about to give way. The highest point was then nudged, within that symmetry, and relaxed again more tightly. A fall of under 2% or 0.12 GPa isn't counted as a peak. The peak is the highest calculated point, so its strain can be off by half a step, and its stress can be about 2% low. The runs had collinear spin, from a ferromagnetic start. PBEsol's path was tested near its highest stress, and further back if it was unstable there. The test took the phonons by finite displacements (Phonopy), at the 16 wavevectors of a supercell of 32 atoms with 200 k-points, and long waves in every direction from the elastic constants under that stress. It misses instabilities at other wavevectors, and any that has healed by that strain. Wavevectors are in the conventional cell's reciprocal vectors. There is no spin–orbit coupling, zero-point motion or temperature.", "known_errors": "On the cases calculated so far, the main method missed its check against published measurements, most of them taken from abstracts or at second hand: the limit in tension should be at least the strength of the best whiskers, nanowires and sheets, and was 2.4 times that at the median of 31 axes. But it was over 10% below in 5, mostly fcc metals along [1 1 0], whose measurements are themselves doubtful. Over all, the order was right in 84% of the pairs whose measurements differ by over 30%. In a sample of cases, a finer k-mesh with less smearing moved most peaks by under 1%, but several metals' by up to 7%. Where a curve pauses, the mesh can also decide whether that pause counts as the first peak, and so change the value severalfold. Single points in a second code, our DFT code, on the same structures gave most peak stresses within 2%, and all over 1 GPa within 6%. A metal's first slope is less certain than its peak. r²SCAN overstates ferromagnetic metals' moments, so PBEsol is the main method here.", "peak_stress_GPa": {"PBEsol": 30.7, "r2SCAN": 31.7, "RPBE": 25.4}, "agreement": "The methods span 6.3 GPa, or 22% of their mean size.", "strain_at_the_peak_percent": {"PBEsol": 27.5, "r2SCAN": 27.5, "RPBE": 27.5}, "how_the_path_ends": {"PBEsol, r2SCAN and RPBE": "The stress passes through a smooth peak."}, "earlier_instability": "In PBEsol the path becomes unstable at about 19.4% strain and 29.6 GPa, which is 96% of its highest stress, by a soft phonon at q = (0, 0.5, 0.5). Beyond that the crystal would leave this path. It may fail there, or turn into a less symmetric form that carries more, which wasn't followed.", "peak_stress_over_modulus_under_this_load_PBEsol": 0.086, "unstrained_crystal": {"space_group": "Pm-3m (221)", "conventional_cell_to_which_the_indices_refer": {"PBEsol": {"a_ang": 2.802}, "r2SCAN": {"a_ang": 2.836}, "RPBE": {"a_ang": 2.874}}, "modulus_under_this_load_from_the_elastic_constants_PBEsol_GPa": 358, "the_same_from_a_parabola_through_the_path's_first_three_points_PBEsol_GPa": 353, "structure_PBEsol": {"cell_ang": [[1.981, 1.144, 1.618], [-1.981, 1.144, 1.618], [0.0, -2.288, 1.618]], "atoms_ang": ["Co 0.000 0.000 0.000", "Fe 0.000 0.000 2.426"]}}, "path_PBEsol": {"columns": ["strain_percent", "stress_GPa", "energy_meV_per_atom", "volume_change_percent", "strain_along_x_percent", "strain_along_y_percent", "the_Co–Fe_bond_that_stretches_most_ang", "moment_muB_per_cell"], "rows": ["0.0 | 0.01 | 0.0 | 0.0 | 0.0 | 0.0 | 2.426 | 4.46", "1.0 | 3.4 | 1.2 | 0.6 | -0.2 | -0.2 | 2.451 | 4.47", "2.5 | 7.98 | 7.2 | 1.4 | -0.6 | -0.6 | 2.487 | 4.48", "5.0 | 14.3 | 26.2 | 2.7 | -1.1 | -1.1 | 2.548 | 4.5", "7.5 | 19.2 | 54.4 | 4.1 | -1.6 | -1.6 | 2.608 | 4.52", "10.0 | 22.7 | 89.2 | 5.3 | -2.2 | -2.2 | 2.669 | 4.54", "12.5 | 25.4 | 128.7 | 6.6 | -2.7 | -2.7 | 2.73 | 4.56", "15.0 | 27.4 | 171.7 | 7.8 | -3.2 | -3.2 | 2.79 | 4.58", "17.5 | 28.9 | 216.9 | 9.1 | -3.7 | -3.7 | 2.851 | 4.59", "20.0 | 29.8 | 263.6 | 10.2 | -4.2 | -4.2 | 2.912 | 4.61", "22.5 | 30.4 | 311.1 | 11.4 | -4.6 | -4.6 | 2.972 | 4.63", "25.0 | 30.7 | 358.7 | 12.5 | -5.1 | -5.1 | 3.033 | 4.65", "27.5 | 30.7 | 405.9 | 13.6 | -5.6 | -5.6 | 3.094 | 4.66", "30.0 | 30.6 | 452.6 | 14.6 | -6.1 | -6.1 | 3.154 | 4.68", "32.5 | 30.3 | 498.4 | 15.6 | -6.6 | -6.6 | 3.215 | 4.69", "35.0 | 29.8 | 543.1 | 16.5 | -7.1 | -7.1 | 3.276 | 4.7"]}, "tests_of_stability_PBEsol": {"columns": ["strain_percent", "lowest_phonon", "stiffness_of_the_softest_long_wave_GPa"], "rows": ["12.5 | 3.21 THz at q = (0, 0.5, 0.5) | 27.1", "17.5 | 1.66 THz at q = (0, 0.5, 0.5) | 15.6", "20.0 | 0.90i THz at q = (0, 0.5, 0.5) | 10.3"]}, "path_r2SCAN_strain_percent_and_stress_GPa": "0.0 0.04; 1.0 3.55; 2.5 8.26; 5.0 14.5; 7.5 19.3; 10.0 23.1; 12.5 26.0; 15.0 28.2; 17.5 29.7; 20.0 30.6; 22.5 31.2; 25.0 31.5; 27.5 31.7; 30.0 31.5; 32.5 31.2; 35.0 30.5", "path_RPBE_strain_percent_and_stress_GPa": "0.0 0.03; 1.0 2.91; 2.5 6.73; 5.0 11.9; 7.5 15.8; 10.0 18.7; 12.5 21.0; 15.0 22.6; 17.5 23.8; 20.0 24.5; 22.5 25.0; 25.0 25.3; 27.5 25.4; 30.0 25.3; 32.5 25.0; 35.0 24.6", "at_the_highest_stress_PBEsol": {"space_group": "R-3m (166)", "stresses_xx_yy_zz_yz_xz_xy_GPa_tension_positive": [0.01, 0.01, 30.7, 0.0, 0.0, 0.0], "bonds_in_the_cell_with_their_lengths_unstrained_and_here_ang": ["2 Co–Fe: 2.43 to 3.09", "3 Co–Co: 2.80 to 2.99", "3 Fe–Fe: 2.80 to 2.99", "6 Co–Fe: 2.43 to 2.39"], "structure": {"cell_ang": [[1.87, 1.08, 2.062], [-1.87, 1.08, 2.062], [0.0, -2.159, 2.062]], "atoms_ang": ["Co 0.000 0.000 0.000", "Fe 0.000 0.000 3.094"]}}, "run_times": ["PBEsol relaxation of the crystal, in VASP (2 atoms): 243 s on 16 vCPUs (AMD EPYC).", "PBEsol relaxations along the path, in VASP (2 atoms): 1,347 s on 16 vCPUs (AMD EPYC).", "PBEsol phonons and stiffness of the unstrained crystal, in VASP (32 atoms): 7,735 s on 32 vCPUs (AMD EPYC).", "PBEsol phonons and stiffness of the strained crystal, in VASP, 3 runs (32 atoms): 11,005 to 14,450 s each on 32 vCPUs (AMD EPYC, Intel Xeon).", "r²SCAN relaxation of the crystal, in VASP (2 atoms): 211 s on 16 vCPUs (AMD EPYC).", "r²SCAN relaxations along the path, in VASP, 4 runs (2 atoms): 742 to 1,326 s each on 16 vCPUs (AMD EPYC, Intel Xeon).", "RPBE relaxation of the crystal, in VASP (2 atoms): 148 s on 16 vCPUs (AMD EPYC).", "RPBE relaxations along the path, in VASP (2 atoms): 1,304 s on 16 vCPUs (Intel Xeon)."]}